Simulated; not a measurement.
{"formula": "Ba2TiSe5", "space_group": "P2_1/c", "property": "orbital make-up of the electronic states", "method": {"name": "r²SCAN+rVV10, with Löwdin's projections of the states", "program": "our DFT code", "known_error": "In our tests on 61 crystals, our DFT code and VASP agreed within 0.05 eV on a centre and 1 point on a share nine times in ten, but another choice of orbitals often changes a share by 10 to 60% of itself, and typically moves a centre by 0.1 eV, or by 0.3 for an early metal's d and 0.7 for a metal's p."}, "notes": ["Our DFT code projects the states on free atoms' orbitals, made orthogonal by Löwdin's method, and our own script averages over energy, so counts and shares are approximate.", "A shell's centre is the mean energy of the middle 80% of its filled states, over all its element's atoms, and its marks are the means around their 10% and 90% points. Its count includes its share of the bonds, so a formally empty shell has one too.", "Energies are from the valence-band top, and states are counted down to −17 eV. A shell may have gaps between its marks, so its centre is a mean and needn't be a level. Weight in a distant band can pull a mark far out, and the centre too.", "The shares of the highest filled and the lowest empty state are means over any states that are degenerate with them. Those within 0.3 eV can differ, since a flatter band nearby can outweigh that state.", "The rest of the states lies in shells that aren't named, such as most elements' outer s, or in no orbital, as between the atoms. Most metals' empty p shells aren't projected on, so their neighbours' counts and shares take in part of that weight.", "The empty d shell of Ba is projected on for the shares, and not for the counts.", "The d shell of Ba is wide enough to take in part of the neighbours' states, so its weight in the filled states can be too high.", "These states are calculated without spin–orbit coupling, which would split Ba 5p and Se 4p.", "The remaining notes are on the crystal's structure and ground state.", "The gap in r²SCAN+rVV10 is typically 20 to 30% too narrow, by our tests."], "values": {"filled_shells": {"Ba 5p": {"electrons_per_atom": 6.0, "centre_eV": -12.31, "lower_mark_eV": -12.9, "upper_mark_eV": -11.3}, "Ti 3d": {"electrons_per_atom": 2.7, "centre_eV": -1.96, "lower_mark_eV": null, "upper_mark_eV": -0.9}, "Se 4p": {"electrons_per_atom": 4.8, "centre_eV": -1.9, "lower_mark_eV": -3.9, "upper_mark_eV": -0.5}}, "shares_within_0.3_eV_of_the_valence_band_top_percent": {"Se 4p": 89, "Ba 5d": 6, "Ti 3d": 3, "the rest": 3}, "shares_within_0.3_eV_of_the_conduction_band_bottom_percent": {"Ti 3d": 60, "Se 4p": 27, "Ba 5d": 7, "the rest": 6}, "shares_of_the_highest_filled_state_percent": {"Se 4p": 89, "Ti 3d": 4, "Ba 5d": 4, "the rest": 3}, "shares_of_the_lowest_empty_state_percent": {"Ti 3d": 54, "Se 4p": 32, "Ba 5d": 9, "the rest": 5}}, "structure": {"cell": {"a": 8.889, "b": 8.906, "c": 12.683, "beta": 113.83}, "sites": [["Ba", "4e", 0.0413, 0.1615, 0.3469], ["Ba", "4e", 0.4368, 0.1301, 0.1706], ["Ti", "4e", 0.2843, 0.7059, 0.9767], ["Se", "4e", 0.0223, 0.2211, 0.0894], ["Se", "4e", 0.173, 0.5283, 0.4138], ["Se", "4e", 0.26, 0.5016, 0.0966], ["Se", "4e", 0.277, 0.6095, 0.8013], ["Se", "4e", 0.4417, 0.2009, 0.9082]], "relaxed_in": "r²SCAN+rVV10", "starting_structure": "a guess, made by putting other elements into another crystal's structure, and relaxing or resizing it with learned potentials"}, "ground_state": {"method": "r²SCAN+rVV10", "program": "our DFT code", "energy_above_hull_meV_per_atom": 0, "magnetic_order": "none"}, "notes_on_the_results": {"notes": ["Part of Ti 3d lies far down, among the s bands, which pull its lower mark down to −5.9 eV, so that isn't given as a value.", "The highest energy at which Ba 5p holds most of the states is −12.02 eV, and the next band begins 0.10 eV above that."]}, "run_times": {"this_property": ["Our DFT code, r²SCAN+rVV10 single point with density of states, 2 runs (32 atoms, 3×3×3 k-mesh, 245-point k-mesh for the density of states): 3.6 to 4.1 min each on 16 vCPUs (AMD EPYC).", "Of these, the runs added for the analysis of the shells (methods run: r²SCAN+rVV10) used 57 vCPU-minutes.", "Of these, the runs added for the analysis of the band edges (methods run: r²SCAN+rVV10) used 66 vCPU-minutes.", "A calculation may also rest on runs that weren't added for it."]}}